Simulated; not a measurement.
{"property": "nucleation of a metal on a surface: a small cluster, flat against heaped", "metal": "In", "atoms": 3, "substrate": "monolayer MoSe₂", "series": ["In clusters on monolayer MoSe₂, by the number of atoms", "Clusters of 3 atoms on monolayer MoSe₂, by the metal", "Clusters of 3 In atoms, by the substrate"], "slab": "It's one free-standing layer. Its cell has 48 atoms.", "method": "Plane-wave PAW DFT in our DFT code, with a dipole correction, a 2×2 k-mesh and 0.03 eV of Gaussian smearing, from which the energies are extrapolated to none. r²SCAN+rVV10 (cutoff 450 eV) chose the structures. PBEsol (420 eV) and rev-vdW-DF2 (420 eV) relaxed those again wherever they give a value, with no wider search. Each of these has its own lattice constant. In our DFT code each final energy had a search for lower electronic states with collinear spins, which doesn't try every magnetic order. There is no spin–orbit, zero-point or thermal term, and no vibrations were calculated. The free atom is in each method's lowest state, which needn't be the real atom's.", "search": "The learned potentials PET-MAD-S v1.6.0 and PET-OMat-S v1.0.0 (with D3) and a third one relaxed 390 random, grown and altered starts, and any that split or came within 4.3 Å of its periodic image was dropped. r²SCAN+rVV10 at 450 eV on a 1×1 k-mesh shifted off Γ began to relax 14 of their low structures, and went on with 8, of which 4 had the full settings. A potential also chose some of the relaxations' steps, but every structure here ends on DFT's own forces (at most 0.06 eV/Å, or 0.08 in the other relaxed methods).", "definitions": "A cluster is heaped if an atom sits on top of others, or stands over 1.2 Å above one and clearly further from the slab, so an upright one counts. Any other is called flat, and can be tilted, puckered or even three-dimensional. Either may be a saddle. One under which a bond of the slab has parted counts apart, as reacted. Reactions, alloying and defects weren't searched for. But for their difference, the energies are of the lower of flat and heaped, and a positive binding is a gain.", "known_errors": "This method missed our own marks against measurements. In r²SCAN+rVV10, dimers' binding on metals had a median error of 47% (0.09 eV; always guessing the measured median gives 34%), too strong in 6 of 14, with the right sign in 10 of 11 changes over 0.1 eV. Lone atoms' binding, nearly all on metals, had a median error of 26% (0.53 eV; always guessing the measured median gives 15%), too strong in 21 of 26, with the right sign in 48 of 62 changes over 0.1 eV. Whether the flat cluster of six is the lower gave the observed wetting in 50 of 59 pairs, and wrongly said 'wets' in 9 and 'does not wet' in 0, while guessing that metals alone are wetted gets 50. No nitride, silica or passivated face was among these. A search of twice the effort from another seed, on 25 random pairs of this sort, ended over 0.1 eV lower for 8 of 129 structures and as much higher for 1 (by at most 1.2 eV, or 11% of that one's binding against free atoms). It found 6 forms that the first hadn't, and missed 3. With a denser mesh (and a metal one layer thicker) or a wider sheet, the binding per atom of 12 clusters of four against free atoms moved by at most 0.09 eV (2%). Heaped less flat moved by at most 0.11 eV (10% of its mean size), but for one case whose new search missed the lowest heap, by 2.0 eV.", "doubts": ["Some of these results are doubtful; see the notes after them."], "energies_eV": {"heaped less flat, for the whole cluster (positive if flat is lower)": {"r²SCAN+rVV10": 0.4, "PBEsol": 0.36, "rev-vdW-DF2": 0.42}, "binding per atom, against lone adatoms": {"r²SCAN+rVV10": 0.32, "PBEsol": 0.37, "rev-vdW-DF2": 0.31}, "binding of the last atom, against a lone adatom": {"r²SCAN+rVV10": 0.65, "PBEsol": 0.75, "rev-vdW-DF2": 0.63}, "binding per atom, against free atoms": {"r²SCAN+rVV10": 1.54, "PBEsol": 1.58, "rev-vdW-DF2": 1.48}}, "agreement_on_the_sign": {"heaped less flat, for the whole cluster (positive if flat is lower)": "all 3 methods agree", "binding per atom, against lone adatoms": "all 3 methods agree"}, "structures_in_r²SCAN+rVV10": {"surface_cell_ang": [[13.22, 0.0], [6.61, 11.44]], "flat": {"shape": "planar", "raised_atoms": 0, "distances_between_neighbours_ang": [3.07, 3.08], "each_atom's_nearest_in_the_slab_ang": ["Se 2.79", "Se 3.01, Se 3.10", "Se 3.02, Se 3.08"], "heights_over_the_clean_slab's_highest_atom_but_H_ang": [2.75, 2.56, 2.55], "largest_move_of_a_slab_atom_but_H_ang": 0.04, "bader_charge_e": 0.74, "atoms'_Hirshfeld_moments_muB": [0.4, 0.1, 0.1], "moment_of_the_cell_muB": 1.0, "highest_filled_and_lowest_empty_level_on_the_mesh_from_the_vacuum_eV": [-3.79, -3.53], "binding_within_the_cluster_lifted_off_and_frozen_eV": 2.82, "binding_of_that_frozen_cluster_to_the_slab_eV": 1.79, "distance_to_its_periodic_image_ang": 7.7, "atoms_from_its_middle_ang": ["In 0.78 0.45 0.13", "In -1.75 2.16 -0.06", "In 0.97 -2.61 -0.07"], "nearest_slab_atoms_ang": ["Se 0.92 0.53 -2.66", "Se -0.73 3.37 -2.63", "Se 2.56 -2.32 -2.63", "Se -0.74 -2.33 -2.62", "Se -2.39 0.52 -2.61"]}, "heaped": {"shape": "planar", "raised_atoms": 1, "distances_between_neighbours_ang": [2.96, 3.0, 3.44], "each_atom's_nearest_in_the_slab_ang": ["Se 3.09, Se 3.30, Se 3.31", "Se 3.09, Se 3.23, Se 3.24", "Se 5.00"], "heights_over_the_clean_slab's_highest_atom_but_H_ang": [2.61, 2.56, 5.02], "largest_move_of_a_slab_atom_but_H_ang": 0.03, "bader_charge_e": 0.57, "atoms'_Hirshfeld_moments_muB": [0.6, 0.6, 0.8], "moment_of_the_cell_muB": 3.0, "highest_filled_and_lowest_empty_level_on_the_mesh_from_the_vacuum_eV": [-4.05, -3.63], "binding_within_the_cluster_lifted_off_and_frozen_eV": 3.14, "binding_of_that_frozen_cluster_to_the_slab_eV": 1.08, "distance_to_its_periodic_image_ang": 10.4, "atoms_from_its_middle_ang": ["In -1.51 -0.87 -0.79", "In 1.47 0.85 -0.83", "In 0.04 0.01 1.62"], "nearest_slab_atoms_ang": ["Se -0.05 -0.02 -3.38", "Se 3.25 -0.03 -3.39", "Se 1.59 2.84 -3.39", "Se -1.71 -2.89 -3.40", "Se -3.36 -0.03 -3.40"]}}, "lone_adatom": {"binding_against_the_free_atom_eV": {"r²SCAN+rVV10": 1.22, "PBEsol": 1.21, "rev-vdW-DF2": 1.17}, "in_r²SCAN+rVV10": {"each_atom's_nearest_in_the_slab_ang": ["Se 2.94, Se 2.94, Se 3.04"], "heights_over_the_clean_slab's_highest_atom_but_H_ang": [2.25], "largest_move_of_a_slab_atom_but_H_ang": 0.12, "bader_charge_e": 0.63, "atoms'_Hirshfeld_moments_muB": [0.1], "moment_of_the_cell_muB": 1.0, "highest_filled_and_lowest_empty_level_on_the_mesh_from_the_vacuum_eV": [-3.66, -3.4]}}, "free_atom's_unpaired_electrons": {"r²SCAN+rVV10": 1.0, "PBEsol": 1.0, "rev-vdW-DF2": 1.0, "HSE06+D3(BJ)": 1.0, "r²SCAN+rVV10 in VASP": 1.0}, "clean_slab_in_r²SCAN+rVV10": {"band_edges_from_the_vacuum_on_a_3x3_mesh_through_Gamma_eV": [-5.58, -4.01]}, "other_runs": "Those of the lone adatom, the clean slab and the other references are in this pair's record of two atoms, and each smaller cluster's in its own.", "notes_on_the_results": {"doubts": ["The program questioned the state or energy of the lone adatom in HSE06+D3(BJ) (dispersion_reference_change) and the flat cluster of 2 in HSE06+D3(BJ) (dispersion_reference_change)."]}, "run_times": ["relaxations with a learned potential, and not DFT, 4 runs (51 atoms): 1 to 4 s each on one shared H100.", "search for a cluster's structures on the learned potential PET-MAD-S v1.6.0 (51 atoms): 154 s on 8 vCPUs (Intel Xeon).", "search for a cluster's structures on the learned potential PET-OMat-S v1.0.0 (51 atoms): 107 s on 8 vCPUs (Intel Xeon).", "r²SCAN+rVV10 points of a first look at a cluster, in our DFT code, 7 runs (51 atoms): 10 to 20 s each on one H100.", "r²SCAN+rVV10 points of a first look at a cluster (first steps chosen on PET-MAD-S v1.6.0, corrected to them), in our DFT code, 2 runs (51 atoms): 18 to 24 s each on one H100.", "r²SCAN+rVV10 points of a first look at a cluster (first steps chosen on PET-OMat-S v1.0.0, corrected to them), in our DFT code, 5 runs (51 atoms): 17 to 19 s each on one H100.", "r²SCAN+rVV10 points that relax a cluster (first steps chosen on PET-OMat-S v1.0.0, corrected to them), in our DFT code, 4 runs (51 atoms): 17 to 76 s each on one H100.", "r²SCAN+rVV10 points that relax a cluster (first steps chosen on PET-MAD-S v1.6.0, corrected to them), in our DFT code (51 atoms): 43 s on one H100.", "r²SCAN+rVV10 points that relax a cluster, in our DFT code, 3 runs (51 atoms): 12 to 19 s each on one H100.", "r²SCAN+rVV10 points that relax a cluster, with the search for lower states (first steps chosen on PET-OMat-S v1.0.0, corrected to them), in our DFT code (51 atoms): 31 s on one H100.", "r²SCAN+rVV10 points that relax a cluster, with the search for lower states (first steps chosen on PET-MAD-S v1.6.0, corrected to them), in our DFT code (51 atoms): 39 s on one H100.", "r²SCAN+rVV10 points that relax a cluster, with the search for lower states, in our DFT code, 2 runs (51 atoms): 41 to 51 s each on one H100.", "PBEsol points that relax a cluster, with the search for lower states (first steps chosen on PET-OMat-S v1.0.0, corrected to them), in our DFT code (51 atoms): 22 s on one H100.", "rev-vdW-DF2 points that relax a cluster, with the search for lower states (first steps chosen on PET-OMat-S v1.0.0, corrected to them), in our DFT code (51 atoms): 29 s on one H100.", "r²SCAN+rVV10 single points of a cluster lifted off its slab, with the search for lower states, in our DFT code, 2 runs (3 atoms): 11 to 21 s each on one H100.", "PBEsol points that relax a cluster, with the search for lower states, in our DFT code (51 atoms): 21 s on one H100.", "rev-vdW-DF2 points that relax a cluster, with the search for lower states, in our DFT code (51 atoms): 22 s on one H100."]}